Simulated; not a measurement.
{"series": "Adsorption of compounds of Zn on bare amorphous InGaZnO₄", "what_changes": "the ligands", "about": "These values are gathered from the members' own records, and the series may have further members that aren't given here. A pair of members is compared in the methods that have both. The methods disagree on it if two put it in opposite orders, each by more than any stated margin, and it's otherwise too close to tell if one is within that margin. Signs are counted likewise. A percentage is null where the mean size is within the margin. Agreement between methods doesn't show that they're right.", "quantities": [{"quantity": "adsorption energy, in eV", "methods_and_checks": ["Plane-wave PAW DFT, with one adsorbate in a periodic slab's cell. A learned potential proposed the poses, r²SCAN+rVV10 relaxed the best, and the other functionals took its lowest structure, which they relaxed again on metals and left as it was elsewhere, so another form may be lower in them. Each value is for the lowest structure found in which the adsorbate stays whole, counted from the clean slab and the free adsorbate, and is negative for binding. A member that reacted in every start, or in effect in its lowest structure, is missing. Reactions weren't searched for and no barrier was calculated, so a member with no remark on a lower product may be only metastable too. Members can also differ in their cell, as each one's coverage shows, and unlike surfaces in their slab's thickness and in how fully they're ended."], "members": [{"member": "ZnCl2", "note": "0.9 per nm²; Zn bonded to the surface's O at 1.91 Å; its class is unchecked against measurements", "r²SCAN+rVV10": -2.99, "rev-vdW-DF2": -2.39, "RPBE-D3": -2.24, "HSE06-D3": -2.92, "ωB97M-V": -2.93}, {"member": "ZnMe2", "note": "0.9 per nm²; C bonded to the surface's Zn at 2.13 Å; the search also met a lower product of a reaction, at -2.53 eV in r²SCAN+rVV10; its class is unchecked against measurements", "r²SCAN+rVV10": -1.34, "rev-vdW-DF2": -0.97, "RPBE-D3": -0.99, "HSE06-D3": -1.27, "ωB97M-V": -1.24}, {"member": "ZnEt2", "note": "0.9 per nm²; C bonded to the surface's Zn at 2.13 Å; the search also met a lower product of a reaction, at -2.83 eV in r²SCAN+rVV10; its class is unchecked against measurements", "r²SCAN+rVV10": -1.75, "rev-vdW-DF2": -1.31, "RPBE-D3": -1.34, "HSE06-D3": -1.66, "ωB97M-V": -1.65}], "agreement": {"margin": 0.05, "all methods": {"on_each_member's_sign": {"agree": 3, "disagree": 0}, "on_each_pair's_order": {"agree": 3, "disagree": 0}}, "rev-vdW-DF2 against r²SCAN+rVV10": {"on_each_member's_sign": {"agree": 3, "disagree": 0}, "on_each_pair's_order": {"agree": 3, "disagree": 0}, "mean_difference": 0.47, "mean_absolute_difference_as_percent_of_the_mean_size": 23.2, "mean_absolute_difference_in_changes_between_members_as_percent_of_their_mean_size": 13.9}, "RPBE-D3 against r²SCAN+rVV10": {"on_each_member's_sign": {"agree": 3, "disagree": 0}, "on_each_pair's_order": {"agree": 3, "disagree": 0}, "mean_difference": 0.503, "mean_absolute_difference_as_percent_of_the_mean_size": 24.8, "mean_absolute_difference_in_changes_between_members_as_percent_of_their_mean_size": 24.2}, "HSE06-D3 against r²SCAN+rVV10": {"on_each_member's_sign": {"agree": 3, "disagree": 0}, "on_each_pair's_order": {"agree": 3, "disagree": 0}, "mean_difference": 0.0767, "mean_absolute_difference_as_percent_of_the_mean_size": 3.8, "mean_absolute_difference_in_changes_between_members_as_percent_of_their_mean_size": 1.2}, "ωB97M-V against r²SCAN+rVV10": {"on_each_member's_sign": {"agree": 3, "disagree": 0}, "on_each_pair's_order": {"agree": 3, "disagree": 0}, "mean_difference": 0.0867, "mean_absolute_difference_as_percent_of_the_mean_size": 4.3, "mean_absolute_difference_in_changes_between_members_as_percent_of_their_mean_size": 2.4}}}]}